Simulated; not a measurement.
{"reaction": "BH2CH3 + SiH4 → BH3 + SiH3CH3", "what": "Exchange of ligands in the gas: CH3 on B changes places with H on the Si of SiH4.", "about": "One reaction of two uncharged molecules in the gas. The first is a precursor for atomic layer or chemical vapour deposition, a fragment of one or the product of its earlier exchanges, and the other a co-reactant, etchant, by-product or radical that it may meet. Such reactions run where doses overlap, and are only analogues of those on a surface. The reaction was listed by rule, so the same pair may react faster in another way, and its molecules may never have been made. Each is taken as a monomer, though some, such as BH3 and many of Al's, dimerise. Formulas show which atoms are joined, and no multiple bonds.", "method": {"program": "PySCF 2.15.1, in Gaussian basis sets with density fitting. Elements beyond Kr have scalar-relativistic core potentials, and lighter ones no relativity.", "search": "The learned potential OrbMol-v2 searched each molecule's shapes, conformers and spins. It sought the path from random guesses with the bonds half made, and by drawing the free molecules together, and followed each saddle down on both sides. Isomers of one complex are taken to interconvert freely.", "structures": "The lowest few forms of each molecule and the lowest path's saddles were relaxed in ωB97X-D3(BJ), in def2-TZVP with def2-SVP on C and H. So were that path's intermediates, and the reactants' complex and the deepest one where the potential binds them by over 34 kJ/mol, in one whole spin. That functional also gave the harmonic vibrations (by finite differences), the dipoles, the Mayer bond orders and the Hirshfeld charges, whose free atoms are spherical, spin-restricted Hartree–Fock ones.", "energies": "Single points on those structures in def2-TZVPD, with no counterpoise correction. ωB97M-V is the main method, and each molecule has the spin that is lowest in it. Open shells are unrestricted, and so is a singlet saddle, pair's complex or molecule with a partly filled d shell, where ωB97X-D3(BJ) finds that lower. Those states were tested for stability only in that functional, from which the others start. The d⁰ molecules of Cr, Ru and Os were tested too, unless a doubt says otherwise, but are taken as open shells only where all four functionals prefer that by 8 kJ/mol or more, since exact exchange favours it. Other singlet molecules are restricted and untested. r²SCAN has no exact exchange, and usually puts barriers too low. Spin–orbit coupling is left out, but for the levels of free O, OH and halogen atoms, which are from separate first-order PBE0 runs in our DFT code.", "CCSD(T)": "On restricted Hartree–Fock orbitals with a frozen core, in def2-TZVPP, plus MP2's change on going to def2-QZVPP. It isn't extrapolated to a complete basis. Transition metals' outer s and p shells, and the d shells of Ga to Br and In to I, are correlated in these valence bases with no counterpoise correction, which overbinds their saddles and complexes (by up to 26 kJ/mol, or 39%, in a few tests in MP2).", "thermal_terms": "Ideal gases at 1 bar, of rigid rotors with unscaled harmonic vibrations, each in one conformer. The entropy of modes under about 100 cm⁻¹ is damped by Grimme's formula. All the methods share these terms.", "rates": "Transition-state theory from the free reactants over each saddle, with Eckart's tunnelling. That is in series with their meeting, as hard spheres 5 Å across, and with the products' parting, by detailed balance with such a meeting (or for a single product, with its falling apart at kT/h). They're forward rates, in the limit of high pressure, with any complex in a steady state. An error of 10 kJ/mol changes one eightfold at 300 °C. The shared entropies' error can be tenfold too, and isn't in the spread."}, "known_errors": ["Against measurements on small molecules, ωB97M-V missed three of our five marks. Its reaction enthalpies are off by 7 kJ/mol on average (8%) in 27 cases with no transition metal, which passed, and by 20 (24%) in 14 with one, which missed. Its 16 rates of abstraction are off threefold on average, which passed. Its 12 other rates are off twentyfold, and their changes between like cases by 106%, which missed. The worst are its only two of transition metals: Ti(NMe2)4 with NH3 is ten million times too slow, for no known reason, and Fe(CO)4 with H2, which changes spin, 20,000 times too fast. Its 20 activation energies are off by 7 kJ/mol (42%), which missed. In that order CCSD(T), which lacks that Ti case, is off by 6%, 16%, elevenfold, eightfold and 21%. Four more cases have no calculated rate. Nearly all the rates are of silanes and germanes, and none is of Mo, W, Ru, Rh or Ir, nor of an exchange between centres, a silylation, an addition to an oxo or a transfer of O.", "In 47 random cases with a rate, most of them small, a separate search from other random starts gave one over ten times higher in 1 (2%), by 300,000 times, and over ten times lower in 2.", "DFT refines only the potential's lowest saddle for a stage, unless that fails. "], "molecules": {"BH2CH3": {"spin": "singlet", "reacting_bonds": ["B–C 1.56 Å, order 1.16"], "charges_e": ["B +0.18"], "dipole_D": 0.71, "symmetry_number": 1}, "SiH4": {"spin": "singlet", "reacting_bonds": ["Si–H 1.48 Å, order 0.96"], "charges_e": ["Si +0.29"], "dipole_D": 0.0, "symmetry_number": 12}, "BH3": {"spin": "singlet", "reacting_bonds": ["B–H 1.20 Å, order 0.98"], "charges_e": ["B +0.18"], "dipole_D": 0.0, "symmetry_number": 6}, "SiH3CH3": {"spin": "singlet", "reacting_bonds": ["Si–C 1.87 Å, order 1.10"], "charges_e": ["Si +0.31"], "dipole_D": 0.83, "symmetry_number": 3}}, "reaction_enthalpy_at_298_K_kJ_mol": {"ωB97M-V": 15.4, "PW6B95-D3(BJ)": 17.1, "PBE0-D3(BJ)": 17.6, "r²SCAN-D4": 18.1, "CCSD(T)": 13.0, "range": "5.1 kJ/mol, 31% of their mean size", "signs": "agree"}, "of_which_zero_point_kJ_mol": 0.7, "reaction_entropy_at_298_K_J_mol_K": -8.8, "ωB97M-V_reaction_free_energy_at_1_bar_kJ_mol": {"100 °C": 18.7, "200 °C": 19.4, "300 °C": 20.1, "400 °C": 20.8}, "paths": [{"whole_spin": "singlet", "tries": 192, "path": "The lowest found. A lower one may exist.", "stages": [{"saddle_between": "the reactants' complex and the products' complex, by descents in DFT", "imaginary_mode_cm-1": "221i", "enthalpy_over_the_free_reactants_at_298_K_kJ_mol": {"ωB97M-V": 69.2, "PW6B95-D3(BJ)": 60.2, "PBE0-D3(BJ)": 52.4, "r²SCAN-D4": 58.4, "CCSD(T)": 75.9, "range": "23.5 kJ/mol, 37% of their mean size", "signs": "agree"}, "of_which_zero_point_kJ_mol": 18.8, "entropy_at_298_K_J_mol_K": -159.2, "parting": ["B–C 1.85 Å, order 0.54", "Si–H 1.88 Å, order 0.27"], "forming": ["B–H 1.22 Å, order 0.67", "Si–C 2.02 Å, order 0.68"], "other_bonds_between_the_two": ["B–Si 2.27 Å, order 0.33"], "charge_on_the_first_reactants_atoms_e": -0.07, "structure_Å": "B 0.00 0.00 0.00; H 0.56 0.27 1.03; H 0.42 -0.91 -0.67; C -1.66 -0.60 0.56; H -0.97 -1.33 1.00; H -2.21 -0.18 1.41; H -2.33 -1.21 -0.07; Si -1.93 1.05 -0.57; H -1.59 2.36 0.04; H -0.06 1.00 -0.69; H -1.77 0.92 -2.03; H -3.41 0.94 -0.37"}], "lowest_complexes_found": [{"what": "the products' complex", "enthalpy_over_the_free_reactants_at_298_K_kJ_mol": {"ωB97M-V": -33.6, "PW6B95-D3(BJ)": -42.5, "PBE0-D3(BJ)": -52.1, "r²SCAN-D4": -49.6, "range": "18.5 kJ/mol, 42% of their mean size", "signs": "agree"}, "entropy_at_298_K_J_mol_K": -133.7, "parting": ["B–C 3.17 Å, order 0.00", "Si–H 1.98 Å, order 0.24"], "forming": ["B–H 1.22 Å, order 0.70", "Si–C 1.86 Å, order 1.15"], "other_bonds_between_the_two": ["B–Si 2.19 Å, order 0.35", "B–H 1.29 Å, order 0.44"], "charge_on_the_first_reactants_atoms_e": -0.21}]}], "rates": {"°C": [100, 200, 300, 400], "log10_rate_constant_cm3_per_molecule_and_s": {"ωB97M-V": [-24.4, -22.2, -20.7, -19.6], "PW6B95-D3(BJ)": [-23.1, -21.2, -19.9, -18.9], "PBE0-D3(BJ)": [-22.0, -20.3, -19.2, -18.3], "r²SCAN-D4": [-22.9, -21.0, -19.7, -18.8], "CCSD(T)": [-25.3, -22.9, -21.3, -20.1], "range": [3.3, 2.6, 2.1, 1.8]}, "ωB97M-V_log10_chance_per_collision": [-15.2, -13.0, -11.5, -10.5], "ωB97M-V_limited_at_300_°C_by": "a saddle", "ωB97M-V_tunnelling_factor_at_the_highest_saddle": [1.0, 1.0, 1.0, 1.0]}, "run_times": ["search over shapes, conformers and spins, with the learned potential OrbMol-v2, 4 runs (4 to 8 atoms): 12 to 16 s each on 4 vCPUs (AMD EPYC, Intel Xeon).", "ωB97X-D3(BJ) relaxations and vibrations, and single points in four functionals, in PySCF, 4 runs (4 to 8 atoms): 14 to 72 s each on 4 vCPUs (AMD EPYC, Intel Xeon).", "search for a reaction's path, with the learned potential OrbMol-v2, 2 runs (12 atoms): 152 to 428 s each on 16 vCPUs (AMD EPYC, Intel Xeon).", "ωB97X-D3(BJ) saddle search and vibrations, and single points in four functionals, in PySCF (12 atoms): 432 s on 4 vCPUs (AMD EPYC).", "ωB97X-D3(BJ) relaxation of a complex, its vibrations, and single points in four functionals, in PySCF (12 atoms): 201 s on 4 vCPUs (AMD EPYC).", "CCSD(T) in a triple-zeta basis, and MP2 in that and a quadruple-zeta one, in PySCF (12 atoms): 174 s on 8 vCPUs (AMD EPYC).", "CCSD(T) in a triple-zeta basis, and MP2 in that and a quadruple-zeta one, in PySCF, 4 runs (4 to 8 atoms): 5 to 39 s each on 4 vCPUs (AMD EPYC)."]}